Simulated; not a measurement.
{"formula": "Ra4LaIr3O12", "space_group": "C2/m", "property": "magnetic ground state among collinear orders", "method": {"name": "r²SCAN", "program": "The DFT code, and the DFT code for spin–orbit coupling, in r²SCAN's locally collinear form", "known_error": "On insulators without a U in our tests, it told rightly whether a magnet has a net moment or is an antiferromagnet in 124 of 135, missed measured ordered moments by 0.4 μB on average, and gave an order to 9 of 22 that really have none."}, "notes": ["The moments are spins alone, and a site's is that within a sphere whose radius is about 0.4 of its atom's shortest bond. That holds only a third to three quarters of a 4d or 5d ion's spin.", "A label such as Ir2 counts that element's sites, in the structure's order.", "The values with spin–orbit coupling rest on a further run, with no atom moved and the spins started along c. All the others leave it out.", "Nearly all the compounds of Ra from which the hull is built are copies of like elements' compounds, so a missing competing phase is likelier than usual.", "The ground state's two gaps alone don't show whether spin–orbit coupling has inverted the bands.", "The magnetic orders were compared without spin–orbit coupling, which is strong on Ir, and can change which is lowest."], "caution": "Some of these results are doubtful; see the notes after them.", "structure": {"cell": {"a": 10.399, "b": 6.089, "c": 10.602, "beta": 109.31}, "sites": [["Ra", "4i", 0.1295, 0, 0.3904], ["Ra", "4i", 0.2843, 0, 0.8516], ["La", "2a", 0, 0, 0], ["Ir", "2d", 0, 0.5, 0.5], ["Ir", "4i", 0.4173, 0, 0.2475], ["O", "4i", 0.2286, 0, 0.1378], ["O", "4i", 0.3881, 0, 0.6243], ["O", "8j", 0.044, 0.2693, 0.863], ["O", "8j", 0.1133, 0.2648, 0.6243]], "relaxed_in": "r²SCAN", "starting_structure": "a guess, made by putting other elements into another crystal's structure, with its cell estimated from like compounds, by learned potentials and a fit to DFT's volumes"}, "values": {"magnetic_order": "antiferromagnetic", "kind_of_order_is_decided_in_this_method": true, "net_moment_μB_per_formula_unit": 0.0, "site_moments_μB": {"Ir2": [0.44, -0.44], "O1": [0.11, -0.11], "O2": [0.09, -0.09], "O3": [0.05, -0.05], "O4": [0.04, -0.04]}, "with_spin_orbit": {"sizes_of_spin_moments_μB": {"Ir": {"from": 0.0, "to": 0.42}}}, "without_it_on_the_same_k_points": {"sizes_of_spin_moments_μB": {"Ir": {"from": 0.0, "to": 0.45}}}, "list_of_orders": [{"order": "the ground state's order (spins opposed in all of the Ir2–Ir2 pairs at 5.04 Å, none at 6.03 Å and 3/7 at 6.05 Å)", "energy_meV_per_magnetic_atom": -0.3}, {"order": "parallel spins", "energy_meV_per_magnetic_atom": 0}, {"order": "spins opposed in all of the Ir2–Ir2 pairs at 5.04 Å, all at 6.03 Å and 3/7 at 6.05 Å", "energy_meV_per_magnetic_atom": 8.7}, {"order": "spins opposed in none of the Ir2–Ir2 pairs at 5.04 Å, none at 6.03 Å and 3/7 at 6.05 Å (0.3 μB on Ir)", "energy_meV_per_magnetic_atom": 8.8}]}, "ground_state": {"method": "r²SCAN", "program": "The DFT code, and the DFT code for spin–orbit coupling, in r²SCAN's locally collinear form", "energy_above_hull_meV_per_atom": 0}, "notes_on_the_results": {"notes": ["By their coarse meshes of k-points, the list's energies can be several meV off.", "Spins are opposed in all of the Ir2–Ir2 pairs at 5.05 Å and in 1/5 at 6.03 Å. The spins form alternating (001) layers, 5.1 Å apart.", "This is the lowest state found from 11 collinear starts. The list's distances and energies, per magnetic atom, are from rougher runs with fewer k-points, on the structure relaxed from parallel spins. With the two compared states relaxed and with the full k-points, this state lies 13.0 meV per magnetic atom below parallel spins. The list leaves out further states, from +9.5 up. The atoms that count as magnetic here are 2/3 of the Ir.", "This order ends lower than in the list, after a relaxation that strains the crystal by up to 1.0% and shifts atoms by up to 0.08 Å.", "Without a U, the gap in r²SCAN of a compound with moments on an open d shell can be several times too narrow.", "The two runs' gaps are 0.21 eV with the coupling and 0.14 eV without it. The gap with the coupling is given as it stands, so its difference from the ground state's own gap includes the change of PAW data. The spins' common axis was held where it started, and another may be lower in energy.", "With spin–orbit coupling, Ir's spin density can point many ways within each atom, and r²SCAN has no unique form for that. The run with it takes the locally collinear form, which follows the spin's direction at each point. The gap and Ir's spin can depend strongly on that choice, and on the code. The projected form, which is the DFT code's default and takes only the spin along one axis, tends to give narrower gaps, and the multicollinear form wider ones. None is known to be the most accurate.", "The integral of the spin density's size, whatever its direction, is 2.25 μB per formula unit with the coupling and 2.33 without it."]}}